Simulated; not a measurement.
{"material": "P4/mmm FePt(001) on P2₁2₁2₁ As₂O₅(100)", "family": "metals on semiconductors and insulators", "design": {"substrate": "As2O5", "film": "FePt", "fit": 1}, "method": "One abrupt interface between two stoichiometric slabs in vacuum, at 0 K, with the film strained to the substrate. Indices are on the axes of each space group's standard setting. Each crystal was relaxed beforehand in r²SCAN+rVV10 in VASP. The learned potential PET-MAD ranked its faces and endings, and with D3 chose the arrangement, and but for magnetic metals and some other magnets set the film's thinning and inner displacements and each slab's far face, which DFT holds as they are. r²SCAN+rVV10 in our DFT code (PAW, 480 eV, dipole correction) relaxed up to 6 Å on each side of the interface, and the same atoms of each slab alone, for up to three pairs of endings. The values are those of the pair with the highest work of separation less the cost of its two cuts, which is the potential's less what the bare slabs gain in DFT. Band edges are those of the unstrained bulk crystals in HSE06, plus any spin–orbit shift from r²SCAN in VASP, lined up by the atoms' potentials in each slab's middle, and followed to the interface along any field there.", "check_against_measurements": {"summary": "The barriers were compared with published measurements on 249 pairs, whatever face was measured and with a pair's two barriers related by its measured gap, and were 0.45 eV off for electrons and 0.53 for holes (root mean square), with the largest misses on wide gaps. Their differences between two substrates under one metal beat predicting none, though for electrons only narrowly without the gaps of over 5 eV, but those between two metals on one substrate didn't: they were 0.44 eV off against 0.38, though 70% of those measured at 0.2 eV or more had the right sign. The works were compared with those of 62 pairs, mostly from liquid drops on ceramics or glass and then raised by 28% (the median by which the solid metals' calculated surface energies exceed their liquids' measured surface tensions), and were 0.76 J/m² too high on average, most of all on nitrides, SiC and diamond, and their differences were worse than predicting none (1.04 against 0.54 J/m²). The dipole is unchecked. Where two metals' barriers were calculated to differ by 0.65 eV or more, the measured difference was typically a third of that, so a ranking of metals is the calculation's, and may not hold in real contacts. The 25 electron barriers that were calculated at 0.6 eV or less, with 1.5 eV or more for holes, were 0.5 eV too low on average. About a fifth of the library was added after this comparison: most of its magnets, ordered alloys and semimetals, every crystal of over 24 atoms, and those with Pr, Nd or a noble gas. Eleven electron barriers with those metals, seven of them Cr's, were then 0.77 eV off, or 0.43 without Cr on BN, which was 2.2 eV too low. Three more were stopped unfinished.", "properties": {"electron barrier": {"bar": "missed, with an error in a change of substrate of 0.63 eV, against a bar of 0.40 and 1.31 for predicting no change", "least_change_taken_as_resolved": "0.65 eV"}, "hole barrier": {"bar": "missed, with an error in a change of substrate of 0.80 eV, against a bar of 0.40 and 1.71 for predicting no change", "least_change_taken_as_resolved": "0.8 eV"}}, "failed": {"a barrier's change between two metals on one substrate": "an error of 0.44 eV, against a bar of 0.40 and 0.38 for predicting no change", "work of separation": "an error in a change of 1.04 J/m², against a bar of 0.45 and 0.54 for predicting no change"}}, "known_limit": "Against measurements of liquid metals on crystals with a gap, this method's works of separation did worse than predicting no change. They are those of ideal, clean faces, and can be many times the measured ones, above all on diamond, SiC and nitrides.", "warnings": ["Only those faces of As₂O₅ that have small cells were tried, so it may have one of lower energy.", "Nothing tests how far the two crystals would react in time, or whether this interface could be grown. Other faces, endings or oxygen contents can give very different values."], "caution": "Some of these results are doubtful; see the notes after them.", "substrate": {"formula": "As2O5", "space_group": "P2_12_12_1", "lattice_lengths_A": [4.635, 8.477, 8.655], "face": "(100)", "cells_in_the_ending": 1, "outer_planes_before_relaxing": "O, O₂ at 0.8 Å, As₂O at 1.2 Å, O at 1.4 Å (the cut goes through a plane of As₂O₃, and leaves it partly filled, with As₂O₂)", "on_the_relaxed_bare_face": "each element's outermost atom lies at a depth of 0.0 Å for O and 1.2 Å for As", "hse06_gap_eV": 3.79, "r2scan_rvv10_gap_without_spin_orbit_coupling_eV": 2.52, "spin_orbit_coupling_included": true, "bare_ionisation_energy_eV": 9.81, "bare_electron_affinity_eV": 6.02}, "film": {"formula": "FePt", "space_group": "P4/mmm", "lattice_lengths_A": [2.727, 2.727, 3.709], "face": "(001)", "cells_in_the_ending": 1, "outer_planes_before_relaxing": "Fe, Pt at 1.9 Å", "on_the_relaxed_bare_face": "each element's outermost atom lies at a depth of 0.0 Å for Fe and 1.8 Å for Pt", "note": "The lattice lengths are the unstrained crystal's, and the bare levels the strained film's.", "bare_work_function_eV": 4.57}, "fit": "10 cells of FePt(001) on 1 of As₂O₅(100), with [3-10] along [010], in 73.4 Å² and 192 atoms; the film is strained by +0.4% and −1.7% in the plane and +0.7% along its normal", "values": {"electron_barrier_eV": 0.52, "hole_barrier_eV": 3.26, "work_of_separation_J_per_m2": 3.78, "shortest_distance_across_A": 1.84, "interface_dipole_eV": -1.98}, "standard_errors": {}, "definitions": {"electron_barrier_eV": "The substrate's conduction edge less the Fermi level.", "hole_barrier_eV": "The Fermi level less the substrate's valence edge.", "work_of_separation_J_per_m2": "The energy to part the interface into two relaxed slabs, with the film still strained.", "shortest_distance_across_A": "The shortest distance between an atom of the substrate and one of the film.", "interface_dipole_eV": "How far joining raises the film's levels against the substrate's, from where a common vacuum level puts them."}, "search": ["the learned potential PET-MAD, with D3's dispersion, relaxed 96 placings of 6 pairs of endings, and has a work of separation of 5.18 J/m² for this one", "As₂O₅ ends, before relaxing and in one cell of its face, in O, O₂ at 0.8 Å, As₂O at 1.2 Å, O at 1.4 Å (the cut goes through a plane of As₂O₃, and leaves it partly filled, with As₂O₂)", "FePt ends, before relaxing and in one cell of its face, in Fe, Pt at 1.9 Å", "the potential has no spin, and was given Cr in place of Fe", "in the search, ferromagnetic FePt kept its bulk's structure throughout"], "other_endings": ["in the same DFT with As₂O₅ ending in AsO, AsO₂ at 1.2 Å, O at 1.4 Å, O at 1.8 Å (the cut goes through a plane of As₂O₃, and leaves it partly filled, with AsO), which ranks 0.31 J/m² behind: electron barrier 0.67 eV, hole barrier 3.12 eV, dipole −1.44 eV and work of separation 3.55 J/m², with a bare ionisation energy of 9.12 eV for As₂O₅ and Fe–O nearest across (its joined cell's furthest atom, of O, moved 3.29 Å; less sure, for a rearranged joined cell, the start of a reaction or of mixing and an unsettled relaxation)"], "bonding": "shortest distance across 1.84 Å (Fe–O, the film's atom first); contacts within 1.17 times their covalent radii and 0.7 Å of both atoms' shortest: Fe–O 25.9 per nm² at 1.84–2.20 Å, Fe–As 4.1 per nm² at 2.37–2.56 Å", "structure": {"cell_A": [[8.477, 0.0, 0.0], [0.0, 8.655, 0.0], [0.0, 0.0, 48.0]], "symbols": "O O O As As O O O O As As O O O O O O As As O O O O As As O O O O O O As As O O O O As As O O O O O O As As O O O O As As O O O O O O As As O O O O As As O O O O O O As As O O O O As As O O O O O O As As O O O O As As O O O O O O As As O O O O As As O O O Pt Fe Pt Fe Pt Fe Pt Fe Pt Fe Pt Fe Pt Fe Pt Fe Pt Fe Pt Fe Pt Fe Pt Fe Pt Fe Pt Fe Pt Fe Pt Fe Pt Fe Pt Fe Pt Fe Pt Fe Pt Fe Pt Fe Pt Fe Pt Fe Pt Fe Pt Fe Pt Fe Pt Fe Pt Fe Pt Fe Pt Fe Pt Fe Pt Fe Pt Fe Pt Fe Pt Fe Pt Fe Pt Fe Pt Fe Pt Fe", "substrate_atoms": 112, "positions_from_the_learned_potential_A": [[7.46, 2.21, 7.21], [1.59, 1.24, 8.11], [4.35, 1.17, 8.16], [5.56, 5.02, 8.48], [8.32, 1.66, 8.45], [1.89, 8.5, 8.31], [8.01, 0.11, 9.17], [4.28, 3.91, 9.08], [6.88, 4.63, 9.56], [4.47, 2.19, 9.38], [1.03, 7.98, 9.81], [4.97, 6.49, 9.43], [0.09, 2.74, 9.78], [6.08, 2.09, 10.05], [2.28, 6.63, 10.06], [8.32, 6.82, 10.39], [3.3, 2.15, 10.67], [7.14, 3.34, 10.77], [3.88, 6.78, 10.68], [1.43, 0.4, 11.05], [4.11, 8.43, 11.03], [8.43, 4.38, 11.65], [5.78, 3.91, 11.82], [8.2, 6.02, 11.9], [2.97, 0.9, 11.92], [7.52, 2.02, 12.0], [4.02, 5.79, 12.04], [6.59, 6.43, 12.26], [1.92, 2.17, 12.72], [4.45, 1.44, 12.84], [0.96, 6.45, 12.94], [5.52, 5.15, 13.05], [0.28, 1.87, 13.12], [2.69, 8.3, 13.19], [0.04, 0.21, 13.4], [4.28, 4.12, 13.88], [6.92, 4.7, 14.09], [4.52, 2.46, 14.18], [1.29, 7.8, 14.21], [5.16, 6.54, 14.26], [0.18, 2.88, 14.45], [6.15, 2.18, 14.6], [2.33, 6.5, 15.0], [8.29, 7.21, 15.15], [3.31, 2.22, 15.33], [7.19, 3.48, 15.39], [3.96, 6.78, 15.42], [1.56, 0.37, 15.51], [4.2, 8.45, 15.71], [8.44, 4.53, 16.2], [5.79, 3.96, 16.41], [8.2, 6.2, 16.5], [2.95, 0.85, 16.52], [7.55, 2.11, 16.58], [4.06, 5.78, 16.77], [6.56, 6.48, 16.92], [1.91, 2.15, 17.31], [4.42, 1.45, 17.46], [0.92, 6.44, 17.65], [5.53, 5.18, 17.7], [0.28, 1.87, 17.73], [2.68, 8.29, 17.82], [0.04, 0.21, 18.03], [4.28, 4.12, 18.52], [6.92, 4.7, 18.72], [4.52, 2.46, 18.81], [1.29, 7.8, 18.84], [5.16, 6.54, 18.9], [0.18, 2.88, 19.08], [6.15, 2.18, 19.23], [2.33, 6.5, 19.63], [8.29, 7.21, 19.78], [3.31, 2.22, 19.96], [7.19, 3.48, 20.02], [3.96, 6.78, 20.05], [1.56, 0.37, 20.14], [4.2, 8.45, 20.35], [8.44, 4.53, 20.84], [5.77, 3.98, 20.99], [8.18, 6.19, 21.11], [2.95, 0.84, 21.13], [7.51, 2.12, 21.27], [4.08, 5.86, 21.46], [6.58, 6.47, 21.6], [1.88, 2.11, 21.98], [4.27, 1.39, 22.28], [0.85, 6.37, 22.35], [5.53, 5.14, 22.32], [0.26, 1.82, 22.36], [2.64, 8.12, 22.29], [0.01, 0.16, 22.69], [4.28, 4.08, 23.12], [6.97, 4.52, 23.22], [4.36, 2.45, 23.61], [1.34, 7.85, 23.41], [5.28, 6.29, 23.76], [0.14, 2.64, 23.84], [6.03, 2.05, 23.9], [2.49, 6.36, 24.25], [0.19, 7.13, 24.64], [3.5, 2.47, 25.02], [7.11, 3.35, 24.53], [4.19, 6.84, 24.94], [1.99, 0.44, 24.5], [6.23, 7.68, 26.89], [0.43, 2.79, 26.6], [5.52, 1.77, 26.91], [0.95, 5.55, 24.88], [2.56, 0.56, 26.22], [4.05, 5.51, 26.28], [6.88, 4.9, 26.93], [1.15, 5.87, 26.7], [1.05, 5.88, 40.79], [1.9, 7.61, 38.92], [1.05, 5.88, 37.05], [1.9, 7.61, 35.18], [1.05, 5.88, 33.31], [1.9, 7.61, 31.45], [1.05, 5.88, 29.58], [1.9, 7.61, 27.71], [1.9, 3.28, 40.79], [2.74, 5.01, 38.92], [1.9, 3.28, 37.05], [2.74, 5.01, 35.18], [1.9, 3.28, 33.31], [2.74, 5.01, 31.45], [1.9, 3.28, 29.58], [2.74, 5.01, 27.71], [2.74, 0.69, 40.79], [3.59, 2.42, 38.92], [2.74, 0.69, 37.05], [3.59, 2.42, 35.18], [2.74, 0.69, 33.31], [3.59, 2.42, 31.45], [2.74, 0.69, 29.58], [3.59, 2.42, 27.71], [6.98, 5.01, 40.79], [7.83, 6.74, 38.92], [6.98, 5.01, 37.05], [7.83, 6.74, 35.18], [6.98, 5.01, 33.31], [7.83, 6.74, 31.45], [6.98, 5.01, 29.58], [7.83, 6.74, 27.71], [7.83, 2.42, 40.79], [0.2, 4.15, 38.92], [7.83, 2.42, 37.05], [0.2, 4.15, 35.18], [7.83, 2.42, 33.31], [0.2, 4.15, 31.45], [7.83, 2.42, 29.58], [0.2, 4.15, 27.71], [0.2, 8.48, 40.79], [1.05, 1.55, 38.92], [0.2, 8.48, 37.05], [1.05, 1.55, 35.18], [0.2, 8.48, 33.31], [1.05, 1.55, 31.45], [0.2, 8.48, 29.58], [1.05, 1.55, 27.71], [4.44, 4.15, 40.79], [5.29, 5.88, 38.92], [4.44, 4.15, 37.05], [5.29, 5.88, 35.18], [4.44, 4.15, 33.31], [5.29, 5.88, 31.45], [4.44, 4.15, 29.58], [5.29, 5.88, 27.71], [5.29, 1.55, 40.79], [6.13, 3.28, 38.92], [5.29, 1.55, 37.05], [6.13, 3.28, 35.18], [5.29, 1.55, 33.31], [6.13, 3.28, 31.45], [5.29, 1.55, 29.58], [6.13, 3.28, 27.71], [6.13, 7.61, 40.79], [6.98, 0.69, 38.92], [6.13, 7.61, 37.05], [6.98, 0.69, 35.18], [6.13, 7.61, 33.31], [6.98, 0.69, 31.45], [6.13, 7.61, 29.58], [6.98, 0.69, 27.71], [3.59, 6.74, 40.79], [4.44, 8.48, 38.92], [3.59, 6.74, 37.05], [4.44, 8.48, 35.18], [3.59, 6.74, 33.31], [4.44, 8.48, 31.45], [3.59, 6.74, 29.58], [4.44, 8.48, 27.71]], "relaxed_positions_A": [[7.46, 2.21, 7.21], [1.59, 1.24, 8.11], [4.35, 1.17, 8.16], [5.56, 5.02, 8.48], [8.32, 1.66, 8.45], [1.89, 8.5, 8.31], [8.01, 0.11, 9.17], [4.28, 3.91, 9.08], [6.88, 4.63, 9.56], [4.47, 2.19, 9.38], [1.03, 7.98, 9.81], [4.97, 6.49, 9.43], [0.09, 2.74, 9.78], [6.08, 2.09, 10.05], [2.28, 6.63, 10.06], [8.32, 6.82, 10.39], [3.3, 2.15, 10.67], [7.14, 3.34, 10.77], [3.88, 6.78, 10.68], [1.43, 0.4, 11.05], [4.11, 8.43, 11.03], [8.43, 4.38, 11.65], [5.78, 3.91, 11.82], [8.2, 6.02, 11.9], [2.97, 0.9, 11.92], [7.52, 2.02, 12.0], [4.02, 5.79, 12.04], [6.59, 6.43, 12.26], [1.92, 2.17, 12.72], [4.45, 1.44, 12.84], [0.96, 6.45, 12.94], [5.52, 5.15, 13.05], [0.28, 1.87, 13.12], [2.69, 8.3, 13.19], [0.04, 0.21, 13.4], [4.28, 4.12, 13.88], [6.92, 4.7, 14.09], [4.52, 2.46, 14.18], [1.29, 7.8, 14.21], [5.16, 6.54, 14.26], [0.18, 2.88, 14.45], [6.15, 2.18, 14.6], [2.33, 6.5, 15.0], [8.29, 7.21, 15.15], [3.31, 2.22, 15.33], [7.19, 3.48, 15.39], [3.96, 6.78, 15.42], [1.56, 0.37, 15.51], [4.2, 8.45, 15.71], [8.44, 4.53, 16.2], [5.79, 3.96, 16.41], [8.2, 6.2, 16.5], [2.95, 0.85, 16.52], [7.55, 2.11, 16.58], [4.06, 5.78, 16.77], [6.56, 6.48, 16.92], [1.91, 2.15, 17.31], [4.42, 1.45, 17.46], [0.92, 6.44, 17.65], [5.53, 5.18, 17.7], [0.28, 1.87, 17.73], [2.68, 8.29, 17.82], [0.04, 0.21, 18.03], [4.28, 4.12, 18.52], [6.92, 4.7, 18.72], [4.52, 2.46, 18.81], [1.29, 7.8, 18.84], [5.16, 6.54, 18.9], [0.18, 2.88, 19.08], [6.15, 2.18, 19.23], [2.33, 6.5, 19.63], [8.29, 7.21, 19.78], [3.31, 2.22, 19.96], [7.19, 3.48, 20.02], [3.96, 6.78, 20.05], [1.56, 0.37, 20.14], [4.2, 8.45, 20.35], [8.45, 4.51, 20.8], [5.77, 3.98, 20.97], [8.2, 6.17, 21.1], [2.94, 0.84, 21.16], [7.52, 2.09, 21.26], [4.08, 5.82, 21.42], [6.59, 6.46, 21.51], [1.84, 2.09, 21.98], [4.28, 1.45, 22.25], [0.92, 6.35, 22.26], [5.55, 5.15, 22.32], [0.23, 1.75, 22.38], [2.66, 8.17, 22.35], [0.0, 0.08, 22.7], [4.31, 4.12, 23.13], [6.99, 4.49, 23.17], [4.35, 2.48, 23.61], [1.34, 7.77, 23.45], [5.33, 6.38, 23.63], [0.08, 2.57, 23.86], [6.0, 2.08, 23.93], [2.58, 6.39, 24.17], [0.25, 6.91, 24.62], [3.4, 2.47, 24.95], [7.09, 3.38, 24.54], [4.28, 6.88, 24.89], [1.8, 0.39, 24.59], [6.28, 7.77, 26.89], [-0.22, 2.37, 26.81], [5.5, 1.89, 26.88], [1.14, 5.37, 24.8], [2.47, 0.35, 26.27], [4.27, 5.55, 26.08], [7.12, 5.05, 26.95], [1.42, 5.53, 26.56], [1.11, 5.82, 40.81], [1.96, 7.55, 38.94], [1.11, 5.82, 37.08], [1.96, 7.55, 35.21], [1.11, 5.82, 33.34], [2.0, 7.6, 31.43], [1.1, 5.8, 29.68], [1.75, 7.32, 27.79], [1.96, 3.22, 40.81], [2.81, 4.95, 38.94], [1.96, 3.22, 37.08], [2.81, 4.95, 35.21], [1.96, 3.22, 33.34], [2.85, 4.92, 31.44], [2.01, 3.23, 29.43], [3.01, 4.9, 27.58], [2.81, 0.63, 40.81], [3.66, 2.36, 38.94], [2.81, 0.63, 37.08], [3.66, 2.36, 35.21], [2.81, 0.63, 33.34], [3.6, 2.38, 31.43], [2.82, 0.62, 29.45], [3.69, 2.29, 27.42], [7.05, 4.95, 40.81], [7.89, 6.69, 38.94], [7.05, 4.95, 37.08], [7.89, 6.69, 35.21], [7.05, 4.95, 33.34], [7.96, 6.74, 31.53], [7.06, 4.95, 29.87], [7.74, 6.74, 27.78], [7.89, 2.36, 40.81], [0.26, 4.09, 38.94], [7.89, 2.36, 37.08], [0.26, 4.09, 35.21], [7.89, 2.36, 33.34], [0.39, 4.03, 31.5], [7.9, 2.37, 29.74], [0.24, 4.11, 27.75], [0.26, 8.42, 40.81], [1.11, 1.49, 38.94], [0.26, 8.42, 37.08], [1.11, 1.49, 35.21], [0.26, 8.42, 33.34], [1.2, 1.48, 31.44], [0.22, 8.42, 29.55], [1.07, 1.5, 27.79], [4.5, 4.09, 40.81], [5.35, 5.82, 38.94], [4.5, 4.09, 37.08], [5.35, 5.82, 35.21], [4.5, 4.09, 33.34], [5.22, 5.77, 31.48], [4.55, 4.07, 29.46], [5.4, 5.91, 27.69], [5.35, 1.49, 40.81], [6.2, 3.22, 38.94], [5.35, 1.49, 37.08], [6.2, 3.22, 35.21], [5.35, 1.49, 33.34], [6.15, 3.19, 31.53], [5.35, 1.47, 29.73], [6.36, 3.37, 27.77], [6.2, 7.55, 40.81], [7.05, 0.63, 38.94], [6.2, 7.55, 37.08], [7.05, 0.63, 35.21], [6.2, 7.55, 33.34], [7.06, 0.67, 31.53], [6.18, 7.54, 29.84], [7.05, 0.8, 27.64], [3.66, 6.69, 40.81], [4.5, 8.42, 38.94], [3.66, 6.69, 37.08], [4.5, 8.42, 35.21], [3.66, 6.69, 33.34], [4.37, 8.43, 31.47], [3.66, 6.68, 29.48], [4.67, 8.55, 27.74]], "largest_force_eV_per_A": 0.137}, "notes_on_the_results": {"warnings": ["As₂O₅'s bare levels, and so the dipole, are those of its partly filled plane, and may be far from a real surface's. So may the line-up, where the crystals hardly bond.", "The joined cell has rearranged, moving an atom of O in As₂O₅ by 2.9 Å, and another search could end elsewhere.", "The crystals have begun to react or mix, and the values include that. These atoms have lost at least half of their shortest bonds to their own crystal, and are bonded to the other: 4 O of As₂O₅ (from As to Fe) and 1 As of As₂O₅ (from O to Fe).", "Relaxation hadn't settled in the joined cell (0.14 eV/Å)."]}, "run_times": ["structure search with the learned potential PET-MAD and D3 (192 atoms): 1,073 s on 16 vCPUs (AMD EPYC).", "r²SCAN+rVV10 potentials and edges of a bulk crystal in our DFT code (28 atoms): 23 s on 16 vCPUs (Intel Xeon).", "HSE06 band edges of a bulk crystal in our DFT code (28 atoms): 14 s on 60 vCPUs (AMD EPYC).", "r²SCAN+rVV10 relaxation of a slab in our DFT code, 9 runs (80 to 192 atoms): 109 to 4,066 s each on 16 vCPUs (AMD EPYC, Intel Xeon).", "r²SCAN+rVV10 single point of a slab in our DFT code, 2 runs (192 atoms): 533 to 649 s each on 60 vCPUs (AMD EPYC, Intel Xeon).", "r²SCAN+rVV10 single point of a slab in our DFT code, 3 runs (80 to 112 atoms): 111 to 297 s each on 16 vCPUs (AMD EPYC, Intel Xeon)."]}